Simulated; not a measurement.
{"capacitor": "A film of polar (Pca2₁) Hf₀.₅Zr₀.₅O₂ (001), 8 cation planes thick, at the polar bulk's lattice, between Ru(0001) electrodes, polarised upwards, with one O vacancy in the outermost layer at the bottom face", "model": "It's a periodic stack at 0 K, which starts as one domain with abrupt, coherent interfaces, though the search may move their outermost anions. One slab of the electrode joins the film's top to the next image's bottom, which shorts the capacitor. The cell's area is 79.2 Å², each plane has 6 of the film's cations, and the electrodes are strained onto it. The alloy is one ordered arrangement, with the same composition in every layer, so its gap can differ from a random alloy's. Unless a change is named, the film starts stoichiometric, with each face ending in half of a plane of O, one for each outermost cation. Polarisation is counted from the cubic fluorite's, with every O kept between its two planes of cations.", "method": "Plane-wave PAW DFT in VASP 6.6.1 at 520 eV, with 3 irreducible k-points, Gaussian smearing of 0.15 eV and no spin. For each face the learned potential PET-MAD proposed structures, from a basin-hopping search of the registry and the outermost atoms' places, at one orientation of the electrode. Where it found several low ones, they were ranked by three DFT steps each, in a film of 6 cation planes whose middle was held as in the bulk. The whole stack's atoms and its third cell vector were then relaxed in r²SCAN+rVV10, with PET-MAD proposing the steps. Every other method is a single point on that structure. In that relaxed stack PET-MAD tried 18 anions to take. After three DFT steps its best starts had 0.00 eV, 0.21 eV, 0.79 eV (from the unrelaxed site), 0.00 eV and 0.00 eV over the one that was relaxed in r²SCAN+rVV10, as a neutral cell. The defect repeats every 79 Å² (1.3×10¹⁴ cm⁻²), with its nearest image 7.3 Å away. A defect can trade electrons with the electrodes, and a charged one is then a sheet of charge, which can cost more than a dilute one would. The O goes to O₂ at 0 K, with no zero-point energy or correction of the molecule's binding. Where atoms took each other's sites, the defect is given where it ended. The emptied site is carried with the cation planes beside it. The bands' shifts are those of the electrostatic potential at the cations. A barrier is the distance from the Fermi level to the film's band edge, extrapolated to its outermost cations along the straight line of the electrostatic potential at its middle's atoms, whose slope is the field. In a polar (001) fluorite that line is fitted with a tail from each face, which falls to 31% a plane, so its field is the one that the middle would have without the faces' distortions. r²SCAN+rVV10's edges are those of a crystal that repeats the film's middle, on a Γ-centred mesh and without spin–orbit coupling. A layer's offset is null where it lacks a fifth or more of the bulk's anions. The outermost layer has the O on both sides of the outermost cations.", "known_errors": "These energies have no measured values to be checked against. Faces of nearly the same energy can have very different barriers, and the search can miss a lower one. Between HfO₂, Hf₀.₅Zr₀.₅O₂ and ZrO₂ on one electrode, beyond the usual shift between those films, 30% of the barriers differed by over 0.25 eV (14% of their mean), and the worst by 2.5 eV, which can reverse the change on switching. So such a difference may come from the face that was found, and not from the film or electrode.", "numerical_checks": "The relaxation took 4 DFT points, and left a largest force of 0.025 eV/Å. A single point with spin ended with no moment over 0.05 µB.", "doubts": ["The electrode is strained by up to 5.9%."], "the_film's_bulk": {"lattice": "stress-free", "atoms_in_its_cell": 12, "that_cell's_r²SCAN+rVV10_edges_A": [5.245, 5.035, 5.057], "angles_deg": [90.0, 90.0, 90.0], "gaps_eV": {"r²SCAN+rVV10": 4.59, "PBEsol": 4.03, "LDA": 3.97, "RPBE": 4.14, "TASK": 5.33, "HSE06": 5.75}, "the_polar_phase's_r²SCAN+rVV10_polarisation_across_the_film_uC_per_cm2": 54.7, "its_PBEsol_optical_permittivity": 5.22}, "the_electrodes": {"crystal": "hcp Ru", "face": "Ru(0001)", "r²SCAN+rVV10_bulk_a_b_c_A": [2.699, 2.699, 4.255], "principal_strains_to_fit_the_film_percent": [2.7, -5.9], "atomic_planes": 6, "atoms_in_its_first_plane": {"Ru": 13}}, "energy_to_make_it_eV": {"r²SCAN+rVV10": 3.55, "PBEsol": 3.31, "LDA": 3.72, "RPBE": 2.92, "the_methods_agree_in_sign": "yes", "PBEsol_on_a_finer_k-mesh": 3.3}, "without_the_defect": {"outcome": "It stays polar, with 107% of the bulk's polarisation across its middle.", "r²SCAN+rVV10_barriers_at_the_bottom_and_top_eV": {"for_electrons": [2.04, 2.52], "for_holes": [2.58, 2.1]}, "r²SCAN+rVV10_upward_field_MV_per_cm": 2.7}, "r²SCAN+rVV10_surroundings": {"the_emptied_site": {"height_above_the_bottom_cation_plane_A": -1.33, "its_nearest_atoms_before_A": "Ru 2.08; Hf 2.15; Zr 2.15; Ru 2.20; O 2.39; O 2.71; O 2.85; Ru 2.88", "and_after_A": "Ru 1.99; O 2.07; Ru 2.19; Hf 2.24; Zr 2.25; O 2.56; Ru 2.74; O 2.84"}, "electrons_that_the_electrode's_own_atoms_gain_at_the_bottom_and_top_by_Bader": [0.81, 0.06], "cation_planes_from_the_bottom": {"height_A": [0.0, 2.51, 5.04, 7.56, 10.08, 12.6, 15.1, 17.52], "cations'_offset_above_their_layer's_anions_A": [null, 0.32, 0.32, 0.32, 0.33, 0.33, 0.35, null], "that_offset_in_the_bulk_A": [0.29, 0.29, 0.29, 0.29, 0.29, 0.29, 0.29, 0.29], "states_at_the_Fermi_level_per_eV_and_cation": [0.082, 0.0047, 0.00028, 2.3e-05, 5.2e-05, 0.00058, 0.0063, 0.15], "cations'_mean_Bader_charge_e": [2.54, 2.67, 2.67, 2.67, 2.67, 2.67, 2.67, 2.42], "that_offset_without_the_defect_A": [null, 0.3, 0.31, 0.31, 0.31, 0.32, 0.34, null], "the_defect's_shift_of_the_bands_against_the_Fermi_level_eV": [-0.12, -0.18, -0.16, -0.12, -0.08, -0.05, -0.03, 0.0]}}, "r²SCAN+rVV10_structure": {"formula": "O95Zr24Hf24Ru78", "cell_A": [[5.247, 5.035, 0.0], [-5.242, 10.07, 0.0], [-0.982, -3.373, 33.665]], "only_these_atoms_are_printed": "those within 4.5 Å of the defect", "the_emptied_site_x_y_z_A": [1.21, 6.16, -1.33], "atoms_x_y_z_A": "Ru 1.28 4.33 -5.11; Ru -0.73 5.87 -5.03; Ru 1.68 7.03 -5.00; Ru 4.14 4.01 -3.06; Ru -1.80 8.70 -3.06; Ru 0.60 9.87 -3.02; Ru 1.74 2.80 -3.01; Ru -2.25 5.94 -3.01; Ru 0.15 7.10 -2.99; Ru -0.69 1.64 -2.98; Ru 2.18 5.62 -2.97; Ru 2.59 8.30 -2.89; Ru -0.24 4.44 -2.88; O 0.94 3.62 -1.26; O 1.36 8.99 -1.23; O 3.71 3.80 -1.12; O -1.36 8.56 -1.11; Zr 2.48 2.56 -0.03; Zr 2.43 7.54 -0.03; Hf -0.10 4.90 -0.02; Zr -2.77 7.63 0.01; Hf -0.13 9.83 0.03; Hf -0.14 14.88 0.04; O -1.86 5.86 0.56; O 0.75 6.58 0.64; O 3.37 5.89 0.66; O -1.21 3.48 1.03; O 1.40 3.95 1.21; O 1.38 8.91 1.26; O -1.21 8.53 1.31; Zr 2.83 4.88 2.53; Hf 0.20 7.60 2.56"}, "run_times": ["r²SCAN+rVV10 relaxation of the film's bulk crystal in VASP (12 atoms): 974 s on 32 vCPUs (AMD EPYC).", "r²SCAN+rVV10, PBEsol, LDA, RPBE, TASK band edges of the film's bulk crystal in VASP (12 atoms): 110 s on 32 vCPUs (AMD EPYC).", "HSE06 band edges of the film's bulk crystal in VASP (12 atoms): 2,856 s on 32 vCPUs (AMD EPYC).", "r²SCAN+rVV10 Berry phases and PBEsol optical permittivity of the film's bulk crystal in VASP (12 atoms): 1,084 s on 32 vCPUs (AMD EPYC).", "r²SCAN+rVV10 relaxation of an electrode's bulk crystal in VASP (2 atoms): 217 s on 16 vCPUs (AMD EPYC).", "r²SCAN+rVV10 relaxation and single points of a molecule in VASP (2 atoms): 313 s on 16 vCPUs (AMD EPYC).", "search for an interface's structure with the learned potential PET-MAD, 2 runs (150 atoms): 1,034 to 1,069 s each on 32 vCPUs (AMD EPYC).", "first relaxation of a capacitor with the learned potential PET-MAD, 8 runs (186 to 222 atoms): 15 to 24 s each on 8 vCPUs (Intel Xeon).", "r²SCAN+rVV10 relaxation of a capacitor in VASP, with steps from PET-MAD, 13 runs (186 to 222 atoms): 4,810 to 12,447 s each on 32 vCPUs (AMD EPYC).", "search for a defect's site with the learned potential PET-MAD, 3 runs (222 atoms): 152 to 168 s each on 32 vCPUs (AMD EPYC, Intel Xeon).", "r²SCAN+rVV10 single point of a capacitor in VASP, with Bader charges by critic2, 2 runs (221 to 222 atoms): 2,501 to 4,298 s each on 32 vCPUs (AMD EPYC, Intel Xeon).", "PBEsol, LDA, RPBE single points of a capacitor in VASP, 2 runs (221 to 222 atoms): 4,394 to 5,647 s each on 32 vCPUs (AMD EPYC, Intel Xeon).", "PBEsol single point of a capacitor in VASP, 2 runs (221 to 222 atoms): 1,862 to 3,079 s each on 32 vCPUs (AMD EPYC).", "r²SCAN+rVV10 single point of a capacitor with spin in VASP, 2 runs (221 to 222 atoms): 7,582 to 11,324 s each on 32 vCPUs (AMD EPYC, Intel Xeon).", "TASK single point of a capacitor in VASP (222 atoms): 5,675 s on 32 vCPUs (AMD EPYC).", "r²SCAN+rVV10 band edges and Berry phase of a crystal that repeats the film's middle in VASP (12 atoms): 104 s on 32 vCPUs (AMD EPYC)."]}